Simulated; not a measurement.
{"property": "nucleation of a metal on a surface: a small cluster, flat against heaped", "metal": "Ti", "atoms": 3, "substrate": "monolayer MoTe₂", "series": ["Ti clusters on monolayer MoTe₂, by the number of atoms", "Clusters of 3 atoms on monolayer MoTe₂, by the metal", "Clusters of 3 Ti atoms, by the substrate"], "slab": "It's one free-standing layer. Its cell has 48 atoms.", "method": "Plane-wave PAW DFT, with a dipole correction, a 2×2 k-mesh and 0.03 eV of Gaussian smearing, from which the energies are extrapolated to none. r²SCAN+rVV10 (cutoff 450 eV) chose the structures. PBEsol (420 eV) and rev-vdW-DF2 (420 eV) relaxed those again wherever they give a value, with no wider search. Each of these has its own lattice constant. In the DFT code each final energy had a search for lower electronic states with collinear spins, which doesn't try every magnetic order. There is no spin–orbit, zero-point or thermal term, and no vibrations were calculated. The free atom is in each method's lowest state, which needn't be the real atom's.", "search": "The learned potentials PET-MAD-S v1.6.0 and PET-OMat-S v1.0.0 (with D3) and a third one relaxed 370 random, grown and altered starts, and any that split or came within 4.3 Å of its periodic image was dropped. r²SCAN+rVV10 at 450 eV on a 1×1 k-mesh shifted off Γ began to relax 11 of their low structures, and went on with 4, of which 3 had the full settings. A potential also chose some of the relaxations' steps, but every structure here ends on DFT's own forces (at most 0.06 eV/Å, or 0.08 in the other relaxed methods).", "definitions": "A cluster is heaped if an atom sits on top of others, or stands over 1.2 Å above one and clearly further from the slab, so an upright one counts. Any other is called flat, and can be tilted, puckered or even three-dimensional. Either may be a saddle. One under which a bond of the slab has parted counts apart, as reacted. Reactions, alloying and defects weren't searched for. But for their difference, the energies are of the lower of flat and heaped, and a positive binding is a gain.", "known_errors": "This method missed our own marks against measurements. In r²SCAN+rVV10, dimers' binding on metals had a median error of 47% (0.09 eV; always guessing the measured median gives 34%), too strong in 6 of 14, with the right sign in 10 of 11 changes over 0.1 eV. Lone atoms' binding, nearly all on metals, had a median error of 26% (0.53 eV; always guessing the measured median gives 15%), too strong in 21 of 26, with the right sign in 48 of 62 changes over 0.1 eV. Whether the flat cluster of six is the lower gave the observed wetting in 50 of 59 pairs, and wrongly said 'wets' in 9 and 'does not wet' in 0, while guessing that metals alone are wetted gets 50. No nitride, silica or passivated face was among these. A search of twice the effort from another seed, on 25 random pairs of this sort, ended over 0.1 eV lower for 8 of 129 structures and as much higher for 1 (by at most 1.2 eV, or 11% of that one's binding against free atoms). It found 6 forms that the first hadn't, and missed 3. With a denser mesh (and a metal one layer thicker) or a wider sheet, the binding per atom of 12 clusters of four against free atoms moved by at most 0.09 eV (2%). Heaped less flat moved by at most 0.11 eV (10% of its mean size), but for one case whose new search missed the lowest heap, by 2.0 eV.", "energies_eV": {"heaped less flat, for the whole cluster (positive if flat is lower)": {"r²SCAN+rVV10": 1.45}, "binding per atom, against lone adatoms": {"r²SCAN+rVV10": 0.83}, "binding of the last atom, against a lone adatom": {"r²SCAN+rVV10": 1.69}, "energy per atom over the bulk metal": {"r²SCAN+rVV10": 2.23, "PBEsol": 2.14, "rev-vdW-DF2": 2.15}, "binding per atom, against free atoms": {"r²SCAN+rVV10": 2.64, "PBEsol": 3.69, "rev-vdW-DF2": 3.23}}, "agreement_on_the_sign": {"binding per atom, against lone adatoms": "all 3 methods agree"}, "changes_of_form": ["In PBEsol the heaped cluster became flat.", "In rev-vdW-DF2 the heaped cluster became flat."], "structures_in_r²SCAN+rVV10": {"surface_cell_ang": [[14.16, 0.0], [7.08, 12.26]], "flat": {"shape": "planar", "raised_atoms": 0, "distances_between_neighbours_ang": [2.64, 2.64, 2.65], "each_atom's_nearest_in_the_slab_ang": ["Te 2.58, Te 2.58", "Te 2.58, Te 2.58", "Te 2.58, Te 2.58"], "heights_over_the_clean_slab's_highest_atom_but_H_ang": [1.68, 1.68, 1.68], "largest_move_of_a_slab_atom_but_H_ang": 0.26, "bader_charge_e": 2.09, "atoms'_Hirshfeld_moments_muB": [0.0, 0.0, 0.0], "moment_of_the_cell_muB": 0.0, "highest_filled_and_lowest_empty_level_on_the_mesh_from_the_vacuum_eV": [-3.89, -3.4], "binding_within_the_cluster_lifted_off_and_frozen_eV": 3.33, "binding_of_that_frozen_cluster_to_the_slab_eV": 4.6, "distance_to_its_periodic_image_ang": 11.5, "atoms_from_its_middle_ang": ["Ti -1.32 0.76 0.00", "Ti 0.00 -1.52 0.00", "Ti 1.32 0.76 0.00"], "nearest_slab_atoms_ang": ["Te 1.99 -1.15 -1.59", "Te 0.00 2.29 -1.60", "Te -1.98 -1.15 -1.61", "Te 3.50 2.02 -1.66", "Te -3.50 2.02 -1.66", "Te 0.00 -4.04 -1.66"]}, "heaped": {"shape": "planar", "raised_atoms": 1, "distances_between_neighbours_ang": [2.31, 2.37, 2.43], "each_atom's_nearest_in_the_slab_ang": ["Te 4.03", "Te 2.85, Te 2.93", "Te 2.83, Te 2.94"], "heights_over_the_clean_slab's_highest_atom_but_H_ang": [3.58, 2.19, 2.19], "largest_move_of_a_slab_atom_but_H_ang": 0.15, "bader_charge_e": 1.09, "atoms'_Hirshfeld_moments_muB": [1.4, 1.3, 1.8], "moment_of_the_cell_muB": 4.0, "highest_filled_and_lowest_empty_level_on_the_mesh_from_the_vacuum_eV": [-3.79, -3.45], "binding_within_the_cluster_lifted_off_and_frozen_eV": 3.85, "binding_of_that_frozen_cluster_to_the_slab_eV": 2.63, "distance_to_its_periodic_image_ang": 11.7, "atoms_from_its_middle_ang": ["Ti -0.84 -0.47 0.92", "Ti 1.05 -0.81 -0.46", "Ti -0.21 1.27 -0.46"], "nearest_slab_atoms_ang": ["Te -1.93 0.96 -2.69", "Te -0.14 -2.12 -2.69", "Te 1.64 0.96 -2.72"]}}, "lone_adatom": {"binding_against_the_free_atom_eV": {"r²SCAN+rVV10": 1.82}, "in_r²SCAN+rVV10": {"each_atom's_nearest_in_the_slab_ang": ["Te 2.70, Te 2.70, Te 2.75"], "heights_over_the_clean_slab's_highest_atom_but_H_ang": [1.69], "largest_move_of_a_slab_atom_but_H_ang": 0.13, "bader_charge_e": 0.88, "atoms'_Hirshfeld_moments_muB": [2.4], "moment_of_the_cell_muB": 4.0, "highest_filled_and_lowest_empty_level_on_the_mesh_from_the_vacuum_eV": [-3.72, -3.44]}}, "free_atom's_unpaired_electrons": {"r²SCAN+rVV10": 4.0, "PBEsol": 4.0, "rev-vdW-DF2": 3.5, "HSE06+D3(BJ)": 2.0}, "bulk_metal_cohesive_energy_eV": {"r²SCAN+rVV10": 4.87, "PBEsol": 5.82, "rev-vdW-DF2": 5.38}, "clean_slab_in_r²SCAN+rVV10": {"band_edges_from_the_vacuum_on_a_3x3_mesh_through_Gamma_eV": [-5.07, -3.9]}, "other_runs": "Those of the lone adatom, the clean slab and the other references are in this pair's record of two atoms, and each smaller cluster's in its own.", "run_times": ["relaxations with a learned potential, and not DFT, 3 runs (51 atoms): 1 to 16 s each on one shared H100.", "search for a cluster's structures on the learned potential PET-MAD-S v1.6.0 (51 atoms): 240 s on 8 vCPUs (AMD EPYC).", "search for a cluster's structures on the learned potential PET-OMat-S v1.0.0 (51 atoms): 187 s on 8 vCPUs (AMD EPYC).", "r²SCAN+rVV10 points of a first look at a cluster, in the DFT code, 7 runs (51 atoms): 223 to 686 s each on 8 vCPUs (AMD EPYC 9755, Intel Xeon).", "r²SCAN+rVV10 points of a first look at a cluster (first steps chosen on PET-MAD-S v1.6.0, corrected to them), in the DFT code, 3 runs (51 atoms): 273 to 1,433 s each on 8 vCPUs (AMD EPYC, Intel Xeon).", "r²SCAN+rVV10 points of a first look at a cluster (first steps chosen on PET-OMat-S v1.0.0, corrected to them), in the DFT code (51 atoms): 592 s on 8 vCPUs (AMD EPYC 9755).", "r²SCAN+rVV10 points that relax a cluster (first steps chosen on PET-MAD-S v1.6.0, corrected to them), in the DFT code, 3 runs (51 atoms): 380 to 1,472 s each on 8 vCPUs (AMD EPYC, Intel Xeon).", "r²SCAN+rVV10 points that relax a cluster, in the DFT code (51 atoms): 2,507 s on 8 vCPUs (Intel Xeon).", "r²SCAN+rVV10 points that relax a cluster, with the search for lower states (first steps chosen on PET-MAD-S v1.6.0, corrected to them), in the DFT code, 2 runs (51 atoms): 760 to 7,641 s each on 16 vCPUs (Intel Xeon).", "r²SCAN+rVV10 points that relax a cluster, with the search for lower states, in the DFT code (51 atoms): 3,442 s on 16 vCPUs (Intel Xeon).", "PBEsol points that relax a cluster, with the search for lower states (first steps chosen on PET-MAD-S v1.6.0, corrected to them), in the DFT code, 2 runs (51 atoms): 344 to 950 s each on 16 vCPUs (Intel Xeon).", "rev-vdW-DF2 points that relax a cluster, with the search for lower states (first steps chosen on PET-MAD-S v1.6.0, corrected to them), in the DFT code, 2 runs (51 atoms): 270 to 714 s each on 16 vCPUs (AMD EPYC).", "r²SCAN+rVV10 single points of a cluster lifted off its slab, with the search for lower states, in the DFT code, 2 runs (3 atoms): 457 to 469 s each on 8 vCPUs (AMD EPYC 9755)."]}